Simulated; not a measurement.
{"material": "amorphous Sb₁₅S₆₄.₆Te₂₀.₄", "family": "chalcogenide glasses", "design": {"Ge": 0, "As": 0, "Sb": 15, "Si": 0, "Ga": 0, "chalcogens": {"S": 76, "Te": 24}}, "nominal_atomic_percent": {"Sb": 15, "S": 64.6, "Te": 20.4}, "method": "One small cell of this glass. Two learned potentials were used, both NEPs fitted to r²SCAN-D3. The second is the first, fitted further with 1,739 structures of Sb with S, Se or Te. The second quenched this cell from the melt, at the density of its own larger glasses. The first's quench, which is also among the runs, only gave the glass's own record its density. r²SCAN-D3 in the DFT code relaxed the atoms without spin, with the volume held, and HSE06 was run on the result. A gap lies between a cell's highest filled and lowest empty levels at Γ. The gap without tail states leaves about four orbitals per hundred atoms out of each band. The formation energy is from the elements' crystals, with no correction. The quench is many orders of magnitude faster than any real melt's, and the glass has no hydrogen or pores, so a deposited film may be denser or lighter. This composition may crystallise or unmix when it is really melted. The potentials' structures are approximate, which can leave the gaps a little too narrow, and the second's haven't been compared with measurements. No glass with Sb and without Ge was compared with measurements.", "check_against_measurements": "None of these values has been checked against measurements.", "atoms_in_the_cell": {"S": 51, "Sb": 12, "Te": 16}, "shows_crystalline_order": false, "formation_energy_ev_per_atom": 0.008, "r2scan_gap_ev": null, "r2scan_gap_without_tail_states_ev": 1.454, "hse06_gap_ev": null, "hse06_gap_without_tail_states_ev": 1.935, "relaxation": {"converged": true, "largest_force_left_ev_per_angstrom": 0.031}, "structure_from_the_learned_potential": {"cubic_cell_side_angstrom": 13.208, "positions_angstrom": {"S": [[11.038, 5.747, 11.359], [13.038, 10.382, 12.177], [12.098, 10.173, 2.759], [5.657, 5.511, 2.498], [12.423, 2.115, 1.729], [2.845, 12.637, 4.658], [8.237, 7.475, 6.545], [11.731, 5.237, 0.01], [13.126, 0.672, 11.713], [10.568, 0.863, 9.287], [6.103, 4.408, 4.156], [7.892, 5.508, 13.075], [9.653, 2.705, 4.385], [3.891, 7.851, 9.311], [12.493, 6.921, 6.41], [9.806, 7.544, 1.939], [9.356, 11.075, 5.103], [6.172, 2.17, 0.169], [2.888, 12.186, 8.171], [11.847, 11.033, 10.602], [3.853, 11.071, 3.962], [3.237, 2.979, 4.872], [5.724, 2.67, 8.646], [3.489, 4.266, 10.432], [4.907, 10.554, 11.714], [8.111, 7.566, 10.083], [6.312, 12.228, 8.692], [1.827, 10.829, 9.258], [0.675, 1.244, 6.8], [6.303, 10.113, 1.955], [4.623, 2.113, 1.573], [0.988, 2.932, 1.177], [11.681, 6.473, 8.255], [7.391, 7.836, 4.721], [9.873, 13.131, 2.227], [10.693, 9.85, 6.037], [11.048, 9.349, 9.733], [9.867, 12.516, 8.195], [7.754, 2.406, 8.359], [2.959, 8.015, 2.283], [4.36, 6.984, 12.658], [13.092, 6.408, 2.883], [8.486, 10.614, 12.149], [4.466, 4.529, 5.392], [6.867, 0.246, 0.09], [1.78, 12.599, 1.145], [10.789, 1.427, 5.487], [5.398, 8.102, 5.083], [9.958, 2.546, 12.424], [2.941, 0.663, 9.315], [1.777, 9.056, 1.003]], "Sb": [[5.167, 6.124, 10.479], [12.236, 8.137, 1.281], [6.577, 9.197, 12.871], [9.694, 5.15, 1.5], [9.773, 8.525, 11.664], [2.032, 1.257, 12.803], [3.115, 8.848, 11.498], [7.799, 0.228, 7.127], [5.304, 0.73, 10.139], [9.666, 10.664, 2.657], [8.895, 4.379, 11.13], [12.643, 12.407, 0.459]], "Te": [[10.256, 4.509, 7.743], [0.007, 3.307, 9.874], [3.732, 4.406, 1.471], [9.213, 0.532, 11.345], [1.177, 3.532, 7.401], [12.786, 11.102, 6.129], [11.208, 5.058, 5.19], [5.42, 10.232, 6.188], [0.88, 9.155, 7.639], [1.53, 7.545, 4.203], [8.063, 1.019, 3.313], [7.483, 9.19, 8.113], [5.373, 12.336, 1.928], [4.582, 1.033, 5.335], [12.99, 1.59, 4.466], [1.446, 5.29, 11.177]]}}, "structure_relaxed_by_dft": {"cubic_cell_side_angstrom": 13.208, "positions_angstrom": {"S": [[10.181, 5.077, 10.86], [12.964, 10.902, 12.222], [11.904, 10.64, 2.497], [5.495, 5.877, 2.639], [12.051, 2.459, 2.03], [3.016, 12.815, 4.537], [8.513, 7.737, 5.774], [11.48, 4.806, 12.416], [13.001, 1.103, 11.871], [10.815, 0.766, 9.626], [6.711, 4.532, 3.509], [7.921, 4.949, 0.392], [9.877, 2.282, 4.776], [3.811, 7.78, 9.256], [11.896, 6.883, 6.002], [9.824, 7.849, 0.973], [9.762, 11.36, 5.317], [6.409, 1.73, 0.682], [3.213, 12.394, 8.309], [11.644, 10.488, 10.683], [3.849, 10.995, 4.268], [4.191, 3.151, 5.305], [6.032, 2.975, 8.443], [3.602, 4.179, 10.36], [4.39, 10.645, 11.647], [7.798, 7.368, 9.153], [6.697, 12.618, 8.785], [1.867, 11.013, 9.208], [1.367, 1.678, 6.536], [6.012, 9.766, 1.729], [4.766, 2.355, 1.867], [0.569, 3.358, 1.37], [11.629, 6.22, 7.931], [6.966, 8.269, 4.612], [8.809, 12.514, 1.982], [11.25, 10.167, 6.03], [11.213, 8.493, 10.629], [10.211, 12.888, 8.035], [8.077, 2.776, 8.358], [2.745, 7.777, 2.574], [3.582, 7.05, 12.593], [12.637, 7.013, 3.018], [8.139, 10.235, 11.821], [5.922, 4.207, 5.408], [5.83, 13.186, 13.041], [1.222, 12.878, 1.394], [11.61, 1.524, 5.592], [5.331, 8.084, 5.845], [9.578, 2.036, 12.749], [3.298, 0.786, 9.559], [1.92, 9.433, 1.687]], "Sb": [[4.957, 6.189, 10.753], [12.738, 8.676, 1.169], [6.056, 9.139, 12.536], [10.167, 5.454, 1.281], [8.994, 7.894, 11.656], [1.756, 1.578, 13.186], [2.641, 8.947, 11.086], [8.115, 0.639, 7.096], [5.718, 1.148, 10.195], [9.483, 10.374, 2.993], [8.204, 3.657, 11.563], [12.085, 12.828, 0.528]], "Te": [[11.316, 3.862, 7.391], [0.253, 2.99, 9.815], [4.077, 4.474, 1.074], [9.441, 13.194, 11.543], [1.051, 3.903, 7.173], [0.135, 11.486, 5.714], [10.569, 4.837, 4.89], [5.718, 10.176, 7.061], [1.596, 9.715, 7.082], [1.329, 7.29, 4.501], [7.08, 13.058, 3.614], [8.236, 9.239, 7.871], [4.905, 11.865, 2.059], [4.74, 0.817, 5.877], [0.296, 2.191, 4.136], [1.468, 4.95, 11.251]]}}, "notes_on_the_results": {"why_null": "Values of r2scan_gap_ev and hse06_gap_ev that aren't known to be sound are left out."}, "run_times": ["the first learned potential's quench at 0.5 K/ps in LAMMPS, 4 melts to a run, 4 runs (399 to 401 atoms): 6,055 to 7,322 s each on 4 vCPUs (AMD EPYC).", "the second learned potential's quench at 0.5 K/ps in LAMMPS, 16 melts to a run: 5,535 s on 16 vCPUs (AMD EPYC).", "the second learned potential's quench of small cells in LAMMPS, 6 cells to a run: 145 s on 8 vCPUs (AMD EPYC).", "r²SCAN-D3 relaxation of the atoms in the DFT code, 6 cells to a run: 1,549 s on 16 vCPUs (Intel Xeon).", "HSE06 single point, 6 cells to a run: 169 s on 16 vCPUs (Intel Xeon).", "r²SCAN-D3 single point, 6 cells to a run: 47 s on 16 vCPUs (Intel Xeon)."]}